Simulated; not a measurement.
{"property": "how strain changes a point defect's energies", "host": "α-Al2O3", "formula": "Al2O3", "defect": "an interstitial Pt", "symbol": "Pt_i", "method": "Plane-wave PAW DFT, in a supercell of 190 sites with one k-point away from Γ, Gaussian smearing of 0.01 eV and no symmetry, at 0 K and without vibrations, dispersion or spin–orbit coupling. Each charge starts from its own lowest site, structure and spin, which a search of many sites, rebonded shapes and random moves had found in r²SCAN and HSE06, without strain. HSE06 relaxed the atoms to 0.005 eV/Å without strain, and to 0.01 at each strain of the series. DD-r²SCAN and r²SCAN each moved the atoms again, without strain. Each method has its own lattice and elastic constants, and its cutoff's middle is 510 eV in HSE06, 570 eV in DD-r²SCAN and 570 eV in r²SCAN. DD-r²SCAN is a dielectric-dependent global hybrid on r²SCAN, whose 32.2% of exact exchange is the inverse of r²SCAN's optical permittivity. G₀W₀ gives only the slope of the host's gap, on r²SCAN's orbitals and lattice and among 4×4×4 k-points. Each relaxed cell was searched for lower electronic states, with an open shell's net spin held. A strained one starts from the unstrained structure and magnetic order, so another form may come lower under strain. Dipoles come from the stress less the perfect supercell's, averaged over the defect's own symmetry. Charged formation energies have Kumagai and Oba's correction, with r²SCAN's static permittivity and its slope in the strain. Their dipoles take the band edge's own slope, in place of the program's estimated offset.", "known_error": "Against measurements, and as a share of their mean size, HSE06 missed the volumes of 12 dopants in Si, Ge, GaAs and diamond by 20% on average, the pressure shifts of 16 levels in Si, Ge, GaAs and InP by 19%, and the traceless dipoles of 6 defects in Si and diamond by 26%, with every clear sign right. Most of those levels' shifts are largely the band's own. No other host was checked, and so no oxide or nitride.", "definitions": "Strain and stress are positive in tension. The conventional cell's a lies along x and its b in the plane of x and y, and tensors are listed as xx, yy, zz, yz, xz and xy. The elastic dipole is minus the formation energy's slope in the strain, with the atoms' chemical potentials fixed. The relaxation volume is that energy's slope in the pressure, where 1 Å³ is 6.24 meV/GPa. It's the crystal's change of volume at a fixed number of sites. An atom's listed neighbours are only its nearest, and may leave out bonds that are over about a tenth longer. A charged defect's values depend on where its electrons go, and have the Fermi level tied to the valence band's top unless they name the conduction band. Where a strain splits either edge, dipoles and slopes take its mean, while the series takes the highest valence state and the lowest conduction one. Under biaxial strain the crystal is a film on the named plane with a free face, and under uniaxial stress a bar along the named direction with free sides, both by linear elasticity. Slopes are for the printed orientation under each equivalent plane or direction. The series takes at each sign the one that lowers the energy most, as if the defect could turn. Each charge is oriented and turned by itself, so the difference of two charges' printed slopes needn't be a level's. The values hold only for the printed form and its copies under the host's symmetry. Any form on an unlike site or along an unlike bond wasn't strained, though it can lie close in energy and have slopes of the other sign.", "notes": ["By the search it can also take the charge -2, +3 and +4, at which it wasn't strained.", "All the methods share a supercell and k-point that needn't have the host's symmetry. Where an unpaired electron has nearly equal orbitals to choose from, that can pick one or turn the dipole."], "host_crystal": {"space_group": "R-3c", "a_b_c_Å": {"HSE06": [4.753, 4.753, 12.98], "DD-r²SCAN": [4.719, 4.719, 12.89], "r²SCAN": [4.759, 4.759, 12.996]}, "volume_per_atom_Å3": {"HSE06": 8.46, "DD-r²SCAN": 8.29, "r²SCAN": 8.5}, "bulk_modulus_GPa": {"HSE06": 258, "DD-r²SCAN": 277, "r²SCAN": 255}, "elastic_constants_in_HSE06_GPa": {"C11": 500, "C12": 166, "C13": 121, "C14": 21, "C24": -21, "C33": 503, "C44": 150, "C56": 21, "C66": 167}, "band_gap_eV": {"HSE06": 8.17, "DD-r²SCAN": 10.51, "r²SCAN": 7.15}, "gap_under_pressure_meV_per_GPa": {"HSE06": 51.3, "DD-r²SCAN": 50.2, "r²SCAN": 49.6, "G₀W₀": 56.8}, "dipole_to_add_per_unit_charge_for_the_conduction_band_in_HSE06_eV": [17.6, 17.6, 5.3, 0.0, 0.0, 0.0]}, "states": [{"charge": 2, "net_spin_μB": 0, "structure_in_HSE06": {"point_group_within_0.1_Å": "-1", "in_words": "One Pt lies between the sites, with 4 O at 2.00 Å, 2 Al at 2.30 Å and 2 O at 2.35 Å. The host's other largest moves are Al by 0.41 Å, Al by 0.41 Å, O by 0.39 Å and O by 0.39 Å.", "nearest_atoms_Å": ["Pt 0.00 0.00 0.00", "O -1.65 0.01 1.11", "O -0.90 -1.45 -1.04", "O 0.90 1.45 1.04", "O 1.65 -0.01 -1.12", "Al 0.06 -0.17 2.29", "Al -0.06 0.16 -2.29", "O -0.91 1.69 -1.36", "O 0.91 -1.69 1.35"]}, "Bader_charges_and_volumes_in_HSE06": "Pt +0.60 e and 13.1 Å³; the perfect host's Al +2.59 e and 3.1 Å³; the perfect host's O -1.72 e and 12.0 Å³", "elastic_dipole_eV": {"HSE06": [19.1, 29.3, 50.1, -13.4, 6.3, -2.5], "DD-r²SCAN": [20.0, 30.7, 52.2, -13.8, 6.5, -2.8], "r²SCAN": [20.0, 30.3, 50.6, -13.4, 6.5, -2.4]}, "relaxation_volume_Å3": {"HSE06": 20.8, "DD-r²SCAN": 20.2, "r²SCAN": 21.4}, "relaxation_volume_with_the_Fermi_level_at_the_conduction_band_Å3": {"HSE06": 37.2, "DD-r²SCAN": 36.3, "r²SCAN": 37.4}, "slopes_of_the_formation_energy": {"meV_per_%_of_biaxial_strain": {"(0 0 1)": {"HSE06": -242, "DD-r²SCAN": -255, "r²SCAN": -265}}, "meV_per_%_of_strain_under_uniaxial_stress": {"[1 0 0]": {"HSE06": -43, "DD-r²SCAN": -46, "r²SCAN": -52}, "[0 1 0]": {"HSE06": -144, "DD-r²SCAN": -153, "r²SCAN": -152}, "[1 1 0]": {"HSE06": -68, "DD-r²SCAN": -71, "r²SCAN": -77}}}}, {"charge": 1, "net_spin_μB": 1, "structure_in_HSE06": {"point_group_within_0.04_Å": "1", "in_words": "One Pt lies between the sites, with 2 O at 2.02 to 2.05 Å, 1 Al at 2.19 Å, 3 O at 2.23 to 2.31 Å, 1 Al at 2.42 Å and 3 Al at 2.58 to 2.82 Å. The host's other largest moves are Al by 0.48 Å, O by 0.44 Å, O by 0.36 Å and O by 0.30 Å. The largest moments, in μB, are 0.64 on Pt.", "nearest_atoms_Å": ["Pt 0.00 0.00 0.00", "O 1.18 1.35 0.93", "O -1.80 -0.28 0.93", "Al 0.21 -0.60 2.09", "O -0.88 1.20 -1.66", "O 1.77 -0.39 -1.30", "O -0.82 -1.72 -1.29", "Al 0.04 -0.33 -2.39", "O 0.95 -2.05 1.02", "Al 0.10 2.57 0.04", "Al -2.39 1.08 -0.52", "Al 2.54 1.13 -0.44"]}, "Bader_charges_and_volumes_in_HSE06": "Pt +0.10 e and 14.6 Å³", "elastic_dipole_eV": {"HSE06": [27.9, 31.5, 42.1, -6.4, 5.7, 1.2], "DD-r²SCAN": [29.2, 33.4, 44.1, -6.9, 5.7, 1.3], "r²SCAN": [29.0, 32.2, 42.6, -6.3, 6.0, 1.2]}, "relaxation_volume_Å3": {"HSE06": 21.2, "DD-r²SCAN": 20.8, "r²SCAN": 21.9}, "relaxation_volume_with_the_Fermi_level_at_the_conduction_band_Å3": {"HSE06": 29.4, "DD-r²SCAN": 28.8, "r²SCAN": 29.8}, "slopes_of_the_formation_energy": {"meV_per_%_of_biaxial_strain": {"(0 0 1)": {"HSE06": -391, "DD-r²SCAN": -413, "r²SCAN": -411}}, "meV_per_%_of_strain_under_uniaxial_stress": {"[1 0 0]": {"HSE06": -125, "DD-r²SCAN": -132, "r²SCAN": -136}, "[0 1 0]": {"HSE06": -139, "DD-r²SCAN": -147, "r²SCAN": -146}, "[1 1 0]": {"HSE06": -147, "DD-r²SCAN": -158, "r²SCAN": -153}}}}, {"charge": 0, "net_spin_μB": 0, "structure_in_HSE06": {"point_group_within_0.1_Å": "1", "in_words": "One Pt lies between the sites, with 2 O at 1.91 to 1.96 Å, 1 Al at 2.20 Å, 3 Al at 2.39 to 2.42 Å and 1 Al at 2.63 Å. One O has 2 Al at 1.74 to 1.84 Å and 1 Pt at 1.91 Å, and lies 0.58 Å from a site of O, which in the perfect crystal has 4 neighbours at a mean 1.91 Å. The host's other largest moves are O by 0.59 Å and Al by 0.50 Å.", "nearest_atoms_Å": ["O 0.38 0.23 0.84", "Pt -0.38 -0.23 -0.84", "Al 1.91 0.11 1.68", "Al -0.55 -1.29 1.32", "O -1.57 0.15 -2.36", "Al -0.75 1.88 -0.34", "Al -0.53 -1.35 -2.96", "Al 1.94 0.23 -1.18", "Al -2.98 0.12 -1.07"]}, "Bader_charges_and_volumes_in_HSE06": "Pt -0.53 e and 16.3 Å³; O -1.46 e and 10.0 Å³", "elastic_dipole_eV": {"HSE06": [35.9, 36.3, 46.4, 1.4, -5.1, 0.4], "DD-r²SCAN": [36.9, 37.2, 48.3, 2.7, -5.6, 1.1], "r²SCAN": [36.5, 36.9, 46.9, 1.2, -5.3, 0.2]}, "relaxation_volume_Å3": {"HSE06": 24.7, "DD-r²SCAN": 23.8, "r²SCAN": 25.3}, "slopes_of_the_formation_energy": {"meV_per_%_of_biaxial_strain": {"(0 0 1)": {"HSE06": -498, "DD-r²SCAN": -508, "r²SCAN": -512}}, "meV_per_%_of_strain_under_uniaxial_stress": {"[1 0 0]": {"HSE06": -169, "DD-r²SCAN": -172, "r²SCAN": -175}, "[0 1 0]": {"HSE06": -165, "DD-r²SCAN": -162, "r²SCAN": -172}, "[1 1 0]": {"HSE06": -190, "DD-r²SCAN": -204, "r²SCAN": -195}}}}], "levels": [{"transition": "(+2/+1)", "above_the_valence_band_eV": {"HSE06": 3.82, "DD-r²SCAN": 4.82, "r²SCAN": 2.95}, "growth_of_its_distance_from_the_valence_band_meV_per_GPa": {"HSE06": 3, "DD-r²SCAN": 3, "r²SCAN": 3}, "growth_of_its_distance_from_the_conduction_band_meV_per_GPa": {"HSE06": 49, "DD-r²SCAN": 47, "r²SCAN": 47}}, {"transition": "(+1/0)", "above_the_valence_band_eV": {"HSE06": 4.01, "DD-r²SCAN": 5.27, "r²SCAN": 3.16}, "growth_of_its_distance_from_the_valence_band_meV_per_GPa": {"HSE06": 22, "DD-r²SCAN": 19, "r²SCAN": 21}, "growth_of_its_distance_from_the_conduction_band_meV_per_GPa": {"HSE06": 29, "DD-r²SCAN": 32, "r²SCAN": 28}}], "agreement_of_the_methods": "Each of the defect's volumes and slopes has 3 methods. Of the 20 that aren't close to zero, they agree on every sign, and their range is a median 6% of the largest size. They agree on the order of the charges' volumes.", "series_in_HSE06": {"hydrostatic_pressure": {"volume_change_%": [-1.5, 0.0, 1.5], "pressure_GPa": [3.99, 0.0, -3.74], "band_gap_eV": [8.369, 8.17, 7.973], "charge_+2": {"change_in_formation_energy_meV": [510, 0, -497], "the_same_at_the_conduction_band_meV": [908, 0, -891], "mean_distance_from_Pt_to_its_4_nearest_O_Å": [1.991, 1.996, 2.001]}, "charge_+1": {"change_in_formation_energy_meV": [519, 0, -507], "the_same_at_the_conduction_band_meV": [718, 0, -704], "mean_distance_from_Pt_to_its_4_nearest_O_Å": [2.124, 2.131, 2.138]}, "charge_0": {"change_in_formation_energy_meV": [585, 0, -603], "mean_distance_from_Pt_to_its_2_nearest_O_Å": [1.953, 1.936, 1.929]}, "(+2/+1)_above_the_valence_band_eV": [3.83, 3.821, 3.811], "(+1/0)_above_the_valence_band_eV": [4.074, 4.008, 3.912]}, "biaxial_strain_on_(0 0 1)": {"strain_%": [-2.0, -1.0, 0.0, 1.0, 2.0], "stress_GPa": [-13.01, -6.29, 0.0, 5.88, 11.37], "volume_change_per_unit_strain": 1.52, "band_gap_eV": [8.594, 8.408, 8.17, 7.843, 7.519], "rise_of_the_valence_top_beyond_its_mean_slope_meV": [222, 88, 0, -2, -6], "charge_+2": {"change_in_formation_energy_meV": [937, 421, 0, -246, -499], "the_same_at_the_conduction_band_meV": [1785, 897, 0, -900, -1801], "mean_distance_from_Pt_to_its_4_nearest_O_Å": [1.984, 1.99, 1.996, 2.002, 2.009]}, "charge_+1": {"change_in_formation_energy_meV": [979, 474, 0, -394, -789], "the_same_at_the_conduction_band_meV": [1403, 712, 0, -721, -1440], "mean_distance_from_Pt_to_its_4_nearest_O_Å": [2.126, 2.128, 2.131, 2.136, 2.143]}, "charge_0": {"change_in_formation_energy_meV": [941, 481, 0, -516, -1063], "mean_distance_from_Pt_to_its_2_nearest_O_Å": [1.961, 1.953, 1.936, 1.924, 1.918]}, "(+2/+1)_above_the_valence_band_eV": [3.863, 3.874, 3.821, 3.673, 3.531], "(+1/0)_above_the_valence_band_eV": [3.97, 4.015, 4.008, 3.886, 3.734]}, "uniaxial_stress_along_[1 0 0]_unless_another_is_named": {"strain_%": [-1.0, 0.0, 1.0], "stress_GPa": [-4.3, 0.0, 4.23], "volume_change_per_unit_strain": 0.53, "band_gap_eV": [8.242, 8.17, 8.053], "rise_of_the_valence_top_beyond_its_mean_slope_meV": [40, 0, 0], "charge_+2": {"direction": ["[1 0 0]", null, "[0 1 0]"], "change_in_formation_energy_meV": [119, 0, -147], "the_same_at_the_conduction_band_meV": [263, 0, -381], "mean_distance_from_Pt_to_its_4_nearest_O_Å": [1.994, 1.996, 1.996]}, "charge_+1": {"direction": ["[1 0 0]", null, "[1 1 0]"], "change_in_formation_energy_meV": [154, 0, -150], "the_same_at_the_conduction_band_meV": [226, 0, -267], "mean_distance_from_Pt_to_its_4_nearest_O_Å": [2.129, 2.131, 2.129]}, "charge_0": {"direction": ["[0 1 0]", null, "[1 1 0]"], "change_in_formation_energy_meV": [151, 0, -195], "mean_distance_from_Pt_to_its_2_nearest_O_Å": [1.952, 1.936, 1.946]}, "(+2/+1)_above_the_valence_band_eV": [3.856, 3.821, 3.817], "(+1/0)_above_the_valence_band_eV": [4.005, 4.008, 3.964]}}, "run_times": ["HSE06 relaxation and search for lower states of the perfect supercell, in the DFT code (190 atoms): 35 s on one H200.", "HSE06 relaxation and search for lower states, in the DFT code, 3 runs (191 atoms): 34 to 49 s each on one H100.", "HSE06 relaxations and searches for lower states under strain of the perfect supercell, in the DFT code (190 atoms): 43 s on one H100.", "HSE06 relaxations and searches for lower states under strain of the perfect supercell, in the DFT code, 4 runs (190 atoms): 38 to 74 s each on one H200.", "HSE06 relaxations and searches for lower states under strain, in the DFT code, 3 runs (191 atoms): 177 to 226 s each on one H100.", "DD-r²SCAN relaxation and search for lower states of the perfect supercell, in the DFT code (190 atoms): 36 s on one H200.", "DD-r²SCAN relaxation and search for lower states, in the DFT code, 3 runs (191 atoms): 42 to 61 s each on one H100.", "r²SCAN relaxation and search for lower states of the perfect supercell, in the DFT code (190 atoms): 118 s on 8 vCPUs (AMD EPYC).", "r²SCAN relaxation and search for lower states, in the DFT code, 3 runs (191 atoms): 197 to 296 s each on 8 vCPUs (AMD EPYC)."]}